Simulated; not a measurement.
{"formula": "BaSrTi2O6", "space_group": "Fm-3m", "property": "relaxed structure and ground state", "method": {"name": "r²SCAN+rVV10", "program": "dft", "in_general": "The crystal is relaxed with density functional theory in a plane-wave PAW code, using r²SCAN+rVV10, with spin. That is r²SCAN, a meta-GGA functional, with the nonlocal rVV10 term for dispersion forces. DFT starts from a learned potential's guess (PET-MAD or PET-OMat) where that lies near the starting structure, and from the starting structure too where the guess goes far. A few collinear magnetic orders are tried wherever a moment survives, and the relaxation keeps the starting symmetry unless such an order lowers it. All this is at 0 K, for perfectly ordered crystals, without zero-point energy, spin–orbit coupling or a Hubbard U.", "caveats": ["The real crystal has Ba and Sr at random. This is an ordered cubic model of it, in which they alternate."]}, "structure": {"cell": {"a": 7.884}, "sites": [["Ba", "4a", 0, 0, 0], ["Sr", "4b", 0.5, 0.5, 0.5], ["Ti", "8c", 0.25, 0.25, 0.25], ["O", "24d", 0, 0.25, 0.25]], "relaxed_in": "r²SCAN+rVV10", "starting_structure": "a guess, made by putting Sr on some of the Ba sites of a supercell of BaTiO3", "before_relaxation": {"space_group": "Fm-3m", "cell": {"a": 7.899}, "sites": [["Ba", "4a", 0, 0, 0], ["Sr", "4b", 0.5, 0.5, 0.5], ["Ti", "8c", 0.25, 0.25, 0.25], ["O", "24d", 0, 0.25, 0.25]]}}, "values": {"volume_Å3_per_atom": 12.25, "density_g_per_cm3": 5.65, "formation_energy_eV_per_atom": -3.497, "cohesive_energy_eV_per_atom": 6.61, "band_gap_eV": 2.23, "least_direct_gap_eV": 2.23, "magnetic_order": "none"}, "notes_on_the_results": {"notes": ["Relaxed BaSrTi₂O₆: space group Fm-3m, 10 atoms in the primitive cell, 12.25 Å³ per atom, 5.65 g/cm³", "Neighbours: Ba has 12 O at 2.79 Å [BaO₁₂ cuboctahedron]. Sr has 12 O at 2.79 Å [SrO₁₂ cuboctahedron]. Ti has 6 O at 1.97 Å [TiO₆ octahedron]. O has 2 Ti at 1.97 Å (180° apart), 2 Ba at 2.79 Å and 2 Sr at 2.79 Å. The shortest Ba–Ti distance is 3.41 Å, Sr–Ti 3.41 Å, Ba–Sr 3.94 Å and Ti–Ti 3.94 Å.", "Formation energy: −3.497 eV per atom, from bcc Ba (space group Im-3m), fcc Sr (space group Fm-3m, ferromagnetic in r²SCAN+rVV10, unlike the real metal; the moments lower it by about 8 meV per atom), ω-Ti (space group P6/mmm, lower in r²SCAN+rVV10 than its usual form) and O₂ molecules.", "Magnetism: no moments survive from a start with parallel spins.", "Band gap (r²SCAN+rVV10): 2.23 eV, direct, at Γ."]}, "run_times": {"this_calculation": ["The learned potential PET-MAD, first guess at the structure, which DFT may not use (10 atoms): 14 s on 4 vCPUs (AMD EPYC).", "r²SCAN+rVV10 single point, 2 runs (10 atoms): 7 s (4×4×4 k-mesh, spin-polarised) and 7 s (7×7×7 k-mesh) on 4 vCPUs (Intel Xeon).", "r²SCAN+rVV10 relaxation (10 atoms, 4×4×4 k-mesh, 6 steps): 7 s on 4 vCPUs (Intel Xeon).", "r²SCAN+rVV10 single point with band energies, 2 runs (10 atoms, 4×4×4 k-mesh): 4 s (bands at 2 k-points) and 9 s (bands at 32 k-points) on 4 vCPUs (Intel Xeon).", "Together these used 3.2 vCPU-minutes."]}}